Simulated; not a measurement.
{"material": "I-42d CuBS₂(103) on Pnma SrCaSn(001)", "family": "junctions of semiconductors and insulators", "design": {"substrate": "SrCaSn", "film": "CuBS2", "fit": 1}, "method": "One abrupt interface between two stoichiometric slabs in vacuum, at 0 K, with the film strained to the substrate. Indices are on the axes of each space group's standard setting. Each crystal was relaxed beforehand in r²SCAN+rVV10 in VASP. The learned potential PET-MAD ranked its faces and endings, and with D3 chose the arrangement, and but for magnetic metals and some other magnets set the film's thinning and inner displacements and each slab's far face, which DFT holds as they are. r²SCAN+rVV10 in our DFT code (PAW, 480 eV, dipole correction) relaxed up to 6 Å on each side of the interface, and the same atoms of each slab alone, for up to three pairs of endings. The values are those of the pair with the highest work of separation less the cost of its two cuts, which is the potential's less what the bare slabs gain in DFT. Band edges are those of the unstrained bulk crystals in HSE06, plus any spin–orbit shift from r²SCAN in VASP, lined up by the atoms' potentials in each slab's middle, and followed to the interface along any field there.", "check_against_measurements": {"summary": "The valence offsets were compared with published measurements on 103 pairs, whatever face was measured, and the conduction offsets on 40, many of them derived from measured gaps. They were 0.91 and 0.93 eV off (root mean square). Half of the valence offsets were within 0.38 eV, but 19 missed by over 1 eV, and the worst by 3.9 eV. Sorted afterwards, those with a face that is said to be made neutral by a partly filled plane, or with a warning of a field, did no better than predicting no change, and those with a gap of over 6 eV were about 1.2 eV off. The work and the dipole are unchecked. About a fifth of the library was added after this comparison: most of its magnets, ordered alloys and semimetals, every crystal of over 24 atoms, and those with Pr, Nd or a noble gas.", "properties": {"valence offset": {"bar": "missed, with a mean error in a change of 0.92 eV, against a bar of 0.35 and 1.76 for predicting no change", "least_change_taken_as_resolved": "0.95 eV"}, "conduction offset": {"bar": "missed, with a mean error in a change of 0.70 eV, against a bar of 0.35 and 1.42 for predicting no change", "least_change_taken_as_resolved": "0.95 eV"}}}, "known_limit": "Our DFT code often warns that a k-mesh, which is shifted off Γ, lacks the crystal's symmetry. For 107 bulk crystals with that warning, the HSE06 gaps were within 0.1 eV of VASP's. Its effect on the slabs is untested.", "warnings": ["Nothing tests how far the two crystals would react in time, or whether this interface could be grown. Other faces, endings or oxygen contents can give very different values."], "caution": "Some of these results are doubtful; see the notes after them.", "substrate": {"formula": "SrCaSn", "space_group": "Pnma", "lattice_lengths_A": [8.417, 5.141, 9.607], "face": "(001)", "cells_in_the_ending": 1, "outer_planes_before_relaxing": "Sr, Sn at 0.7 Å, Ca at 1.1 Å, Ca at 2.4 Å", "on_the_relaxed_bare_face": "each element's outermost atom lies at a depth of 0.0 Å for Sr, 0.7 Å for Sn and 0.9 Å for Ca", "hse06_gap_eV": 0.62, "r2scan_rvv10_gap_without_spin_orbit_coupling_eV": 0.57, "spin_orbit_coupling_included": true, "bare_ionisation_energy_eV": 2.75, "bare_electron_affinity_eV": 2.13}, "film": {"formula": "CuBS2", "space_group": "I-42d", "lattice_lengths_A": [4.974, 4.974, 9.012], "face": "(103)", "cells_in_the_ending": 1, "outer_planes_before_relaxing": "Cu, S at 0.3 Å, CuS at 0.7 Å, B at 1.3 Å", "on_the_relaxed_bare_face": "each element's outermost atom lies at a depth of 0.0 Å for S, 0.3 Å for Cu and 1.4 Å for B", "note": "The lattice lengths are the unstrained crystal's, and the bare levels the strained film's.", "hse06_gap_eV": 2.74, "r2scan_rvv10_gap_without_spin_orbit_coupling_eV": 1.91, "spin_orbit_coupling_included": true, "bare_ionisation_energy_eV": 6.08, "bare_electron_affinity_eV": 3.35}, "fit": "2 cells of CuBS₂(103) on 2 of SrCaSn(001), with [010] along [010], in 86.5 Å² and 172 atoms; the film is strained by +3.4% and −3.4% in the plane and −0.3% along its normal", "values": {"valence_offset_eV": -1.77, "conduction_offset_eV": 0.35, "work_of_separation_J_per_m2": 1.04, "shortest_distance_across_A": 2.53, "interface_dipole_eV": 1.57, "alignment": "straddling (type I), with the lower conduction edge in SrCaSn and the higher valence edge in SrCaSn"}, "standard_errors": {"work_of_separation_J_per_m2": 0.01, "valence_offset_eV": 0.08, "conduction_offset_eV": 0.08, "interface_dipole_eV": 0.47, "shortest_distance_across_A": 0.02}, "definitions": {"valence_offset_eV": "The film's valence edge less the substrate's.", "conduction_offset_eV": "The film's conduction edge less the substrate's.", "work_of_separation_J_per_m2": "The energy to part the interface into two relaxed slabs, with the film still strained.", "shortest_distance_across_A": "The shortest distance between an atom of the substrate and one of the film.", "interface_dipole_eV": "How far joining raises the film's levels against the substrate's, from where a common vacuum level puts them.", "standard_errors": "Rough allowances for tied endings, a field in a slab, charge in r²SCAN's bands or a semimetal's gap on the k-mesh. They aren't statistical, and leave out the method's own error."}, "search": ["the learned potential PET-MAD, with D3's dispersion, relaxed 32 placings of 2 pairs of endings, and has a work of separation of 1.26 J/m² for this one", "SrCaSn ends, before relaxing and in one cell of its face, in Sr, Sn at 0.7 Å, Ca at 1.1 Å, Ca at 2.4 Å", "CuBS₂ ends, before relaxing and in one cell of its face, in Cu, S at 0.3 Å, CuS at 0.7 Å, B at 1.3 Å"], "other_endings": ["in the same DFT with CuBS₂ ending in S, B at 0.5 Å, S at 0.8 Å, B at 1.1 Å, which ranks 0.02 J/m² behind: valence offset −1.60 eV, conduction offset +0.51 eV, dipole +2.52 eV and work of separation 1.02 J/m², with a bare ionisation energy of 6.87 eV for CuBS₂ and B–Sn nearest across (its joined cell's furthest atom, of Sr, moved 1.85 Å; less sure, for next to no gap in the joined cell and a rearranged joined cell)", "another pair of endings ties with the first, in this ranking or in the potential's alone, so its values could have come first"], "bonding": "shortest distance across 2.53 Å (Cu–Sn, the film's atom first); contacts within 1.17 times their covalent radii and 0.7 Å of both atoms' shortest: Cu–Sn 2.3 per nm² at 2.53–2.56 Å, S–Ca 2.3 per nm² at 2.81–2.98 Å, S–Sr 3.5 per nm² at 2.83–3.21 Å, Cu–Ca 2.3 per nm² at 3.13–3.32 Å", "structure": {"cell_A": [[5.141, 0.0, 0.0], [0.0, 16.834, 0.0], [0.0, 0.0, 56.0]], "symbols": "Sr Sn Ca Ca Sn Sr Sr Sn Ca Ca Sn Sr Sr Sn Ca Ca Sn Sr Sr Sn Ca Ca Sn Sr Sr Sn Ca Ca Sn Sr Sr Sn Ca Ca Sn Sr Sr Sn Ca Ca Sn Sr Sr Sn Ca Ca Sn Sr Sr Sn Ca Ca Sn Sr Sr Sn Ca Ca Sn Sr S B S B S Cu S Cu S B S B S Cu S Cu S B S B S Cu S Cu S B S B S Cu S Cu S B S B S Cu S Cu S B S B S Cu S Cu S B S B S Cu S Cu S B S B S Cu S Cu S B S B S Cu S Cu S B S B S Cu S Cu S B S B S Cu S Cu S B S B S Cu S Cu S B S B S Cu S Cu S B S B S Cu S Cu", "substrate_atoms": 60, "positions_from_the_learned_potential_A": [[3.86, 3.98, 7.09], [1.29, 2.07, 7.82], [1.28, 7.35, 7.92], [3.86, 1.18, 9.38], [3.85, 6.39, 9.65], [1.29, 4.06, 10.47], [1.29, 8.27, 11.72], [3.86, 2.22, 12.45], [3.86, 5.46, 12.82], [1.29, 2.95, 14.18], [1.29, 6.2, 14.55], [3.86, 0.18, 15.25], [3.86, 4.39, 16.55], [1.29, 1.99, 17.25], [1.29, 7.16, 17.62], [3.86, 1.25, 18.99], [3.86, 6.43, 19.36], [1.29, 4.03, 20.06], [1.29, 8.24, 21.36], [3.86, 2.22, 22.06], [3.86, 5.46, 22.43], [1.29, 2.95, 23.79], [1.29, 6.2, 24.16], [3.83, 0.17, 24.94], [3.9, 4.34, 26.15], [1.33, 2.14, 26.96], [1.35, 7.2, 27.32], [3.91, 1.15, 28.83], [3.98, 6.27, 28.71], [1.42, 4.27, 29.84], [3.86, 12.4, 7.09], [1.29, 10.49, 7.82], [1.28, 15.77, 7.92], [3.86, 9.6, 9.38], [3.85, 14.81, 9.65], [1.29, 12.48, 10.47], [1.29, 16.69, 11.72], [3.86, 10.64, 12.45], [3.86, 13.88, 12.82], [1.29, 11.37, 14.18], [1.29, 14.61, 14.55], [3.86, 8.6, 15.25], [3.86, 12.81, 16.55], [1.29, 10.4, 17.25], [1.29, 15.58, 17.62], [3.86, 9.67, 18.99], [3.86, 14.85, 19.36], [1.29, 12.44, 20.06], [1.29, 16.65, 21.36], [3.86, 10.64, 22.06], [3.86, 13.88, 22.43], [1.29, 11.37, 23.79], [1.29, 14.61, 24.16], [3.88, 8.56, 25.03], [3.83, 12.68, 26.07], [1.26, 10.41, 26.93], [1.23, 15.83, 27.12], [3.75, 9.46, 29.03], [3.75, 14.84, 28.38], [1.2, 13.0, 29.25], [4.2, 1.66, 48.91], [3.42, 0.47, 47.91], [3.96, 15.52, 48.1], [0.66, 5.76, 47.04], [1.68, 4.22, 47.16], [0.29, 2.34, 47.16], [2.04, 0.84, 46.66], [0.35, 16.18, 46.47], [4.17, 5.89, 46.23], [2.98, 4.38, 45.73], [4.03, 2.84, 45.41], [2.97, 1.27, 45.04], [4.27, 16.71, 44.63], [0.4, 6.43, 44.51], [2.02, 4.88, 44.12], [0.4, 3.36, 43.82], [1.7, 1.52, 43.6], [0.43, 0.12, 43.17], [4.01, 6.94, 42.85], [3.0, 5.34, 42.52], [4.29, 3.96, 42.06], [2.98, 2.13, 41.86], [4.59, 0.58, 41.57], [2.97, 15.86, 41.27], [1.72, 5.61, 41.07], [0.43, 4.23, 40.61], [1.44, 2.63, 40.28], [0.43, 1.03, 39.96], [1.72, 16.49, 39.5], [2.98, 6.24, 39.3], [4.59, 4.69, 39.0], [2.97, 3.13, 38.7], [4.29, 1.3, 38.5], [3.0, 16.76, 38.05], [1.44, 6.74, 37.72], [0.43, 5.15, 37.39], [1.72, 3.77, 36.94], [0.41, 1.93, 36.74], [2.02, 0.39, 36.43], [0.41, 15.68, 36.15], [4.28, 5.42, 35.94], [2.99, 4.03, 35.54], [4.03, 2.45, 35.14], [3.0, 0.85, 34.83], [4.28, 16.26, 34.38], [0.3, 5.91, 34.06], [2.11, 4.53, 33.86], [0.24, 3.11, 33.39], [1.66, 1.17, 33.39], [0.4, 16.58, 32.92], [4.11, 6.61, 32.41], [3.53, 4.91, 32.71], [4.1, 3.63, 31.52], [3.24, 1.64, 31.93], [4.72, 0.15, 31.27], [3.06, 15.48, 30.76], [1.63, 10.07, 48.91], [0.85, 8.89, 47.91], [1.39, 7.1, 48.1], [3.23, 14.17, 47.04], [4.25, 12.63, 47.16], [2.86, 10.75, 47.16], [4.61, 9.26, 46.66], [2.92, 7.76, 46.47], [1.6, 14.31, 46.23], [0.41, 12.79, 45.73], [1.46, 11.26, 45.41], [0.4, 9.69, 45.04], [1.7, 8.29, 44.63], [2.97, 14.84, 44.51], [4.59, 13.3, 44.12], [2.97, 11.78, 43.82], [4.27, 9.94, 43.6], [3.0, 8.54, 43.17], [1.44, 15.35, 42.85], [0.43, 13.76, 42.52], [1.72, 12.38, 42.06], [0.41, 10.55, 41.86], [2.01, 8.99, 41.57], [0.4, 7.44, 41.27], [4.29, 14.02, 41.07], [3.0, 12.65, 40.61], [4.01, 11.05, 40.28], [3.0, 9.45, 39.96], [4.29, 8.07, 39.5], [0.41, 14.66, 39.3], [2.01, 13.1, 39.0], [0.4, 11.55, 38.7], [1.72, 9.72, 38.5], [0.43, 8.34, 38.05], [4.01, 15.16, 37.72], [3.0, 13.56, 37.39], [4.29, 12.18, 36.94], [2.98, 10.35, 36.74], [4.58, 8.79, 36.42], [2.96, 7.26, 36.13], [1.72, 13.83, 35.94], [0.43, 12.44, 35.54], [1.44, 10.84, 35.15], [0.42, 9.23, 34.81], [1.69, 7.81, 34.35], [2.89, 14.42, 34.09], [4.66, 12.97, 33.91], [3.0, 11.4, 33.56], [4.23, 9.53, 33.34], [2.93, 8.11, 32.89], [1.53, 15.0, 32.41], [0.91, 13.32, 32.73], [1.69, 11.96, 31.8], [0.63, 10.01, 31.84], [2.11, 8.52, 31.19], [0.34, 7.28, 30.52]], "relaxed_positions_A": [[3.86, 3.98, 7.09], [1.29, 2.07, 7.82], [1.28, 7.35, 7.92], [3.86, 1.18, 9.38], [3.85, 6.39, 9.65], [1.29, 4.06, 10.47], [1.29, 8.27, 11.72], [3.86, 2.22, 12.45], [3.86, 5.46, 12.82], [1.29, 2.95, 14.18], [1.29, 6.2, 14.55], [3.86, 0.18, 15.25], [3.86, 4.39, 16.55], [1.29, 1.99, 17.25], [1.29, 7.16, 17.62], [3.86, 1.25, 18.99], [3.86, 6.43, 19.36], [1.29, 4.03, 20.06], [1.29, 8.24, 21.36], [3.86, 2.22, 22.06], [3.86, 5.46, 22.43], [1.29, 2.95, 23.79], [1.29, 6.2, 24.16], [3.84, 0.17, 24.89], [3.94, 4.34, 26.13], [1.38, 2.12, 26.98], [1.36, 7.22, 27.25], [3.98, 1.14, 28.79], [4.0, 6.33, 28.66], [1.44, 4.34, 29.77], [3.86, 12.4, 7.09], [1.29, 10.49, 7.82], [1.28, 15.77, 7.92], [3.86, 9.6, 9.38], [3.85, 14.81, 9.65], [1.29, 12.48, 10.47], [1.29, 16.69, 11.72], [3.86, 10.64, 12.45], [3.86, 13.88, 12.82], [1.29, 11.37, 14.18], [1.29, 14.61, 14.55], [3.86, 8.6, 15.25], [3.86, 12.81, 16.55], [1.29, 10.4, 17.25], [1.29, 15.58, 17.62], [3.86, 9.67, 18.99], [3.86, 14.85, 19.36], [1.29, 12.44, 20.06], [1.29, 16.65, 21.36], [3.86, 10.64, 22.06], [3.86, 13.88, 22.43], [1.29, 11.37, 23.79], [1.29, 14.61, 24.16], [3.89, 8.56, 24.95], [3.82, 12.68, 26.03], [1.24, 10.39, 26.91], [1.27, 15.8, 27.12], [3.74, 9.5, 28.9], [3.79, 14.77, 28.46], [1.25, 12.9, 29.22], [4.16, 1.65, 48.94], [3.38, 0.47, 47.93], [3.93, 15.52, 48.12], [0.62, 5.75, 47.07], [1.65, 4.21, 47.19], [0.25, 2.33, 47.19], [2.0, 0.84, 46.69], [0.31, 16.18, 46.5], [4.13, 5.88, 46.26], [2.94, 4.37, 45.76], [3.99, 2.84, 45.43], [2.93, 1.26, 45.07], [4.23, 16.7, 44.66], [0.36, 6.42, 44.54], [1.98, 4.88, 44.15], [0.36, 3.36, 43.85], [1.66, 1.52, 43.63], [0.39, 0.11, 43.2], [3.97, 6.93, 42.87], [2.96, 5.33, 42.55], [4.25, 3.95, 42.09], [2.94, 2.12, 41.89], [4.55, 0.57, 41.59], [2.94, 15.85, 41.29], [1.68, 5.6, 41.09], [0.39, 4.22, 40.64], [1.4, 2.63, 40.31], [0.39, 1.03, 39.98], [1.68, 16.48, 39.53], [2.94, 6.23, 39.33], [4.55, 4.68, 39.03], [2.94, 3.13, 38.73], [4.25, 1.3, 38.53], [2.96, 16.75, 38.07], [1.4, 6.74, 37.75], [0.39, 5.14, 37.42], [1.68, 3.76, 36.96], [0.37, 1.93, 36.76], [1.98, 0.39, 36.46], [0.37, 15.68, 36.18], [4.25, 5.42, 35.97], [2.95, 4.03, 35.55], [4.0, 2.45, 35.17], [2.96, 0.87, 34.84], [4.24, 16.27, 34.42], [0.28, 5.84, 34.05], [2.13, 4.51, 33.87], [0.14, 3.23, 33.4], [1.61, 1.2, 33.43], [0.34, 16.6, 32.95], [4.11, 6.62, 32.43], [3.64, 4.86, 32.79], [4.09, 3.63, 31.44], [3.21, 1.68, 31.98], [4.65, 0.14, 31.33], [3.0, 15.44, 30.76], [1.59, 10.07, 48.94], [0.81, 8.88, 47.93], [1.36, 7.1, 48.12], [3.19, 14.17, 47.07], [4.22, 12.63, 47.19], [2.82, 10.75, 47.19], [4.57, 9.25, 46.69], [2.88, 7.76, 46.5], [1.56, 14.3, 46.26], [0.37, 12.79, 45.76], [1.42, 11.25, 45.43], [0.36, 9.68, 45.07], [1.66, 8.28, 44.66], [2.93, 14.84, 44.54], [4.55, 13.3, 44.15], [2.93, 11.77, 43.85], [4.23, 9.93, 43.63], [2.96, 8.53, 43.2], [1.4, 15.35, 42.87], [0.39, 13.75, 42.55], [1.68, 12.37, 42.09], [0.37, 10.54, 41.89], [1.98, 8.99, 41.59], [0.37, 7.43, 41.29], [4.25, 14.02, 41.09], [2.96, 12.64, 40.64], [3.97, 11.04, 40.31], [2.96, 9.45, 39.98], [4.25, 8.07, 39.53], [0.37, 14.65, 39.33], [1.98, 13.1, 39.03], [0.37, 11.55, 38.73], [1.68, 9.71, 38.53], [0.39, 8.34, 38.07], [3.97, 15.15, 37.75], [2.96, 13.56, 37.42], [4.25, 12.18, 36.96], [2.94, 10.35, 36.76], [4.55, 8.79, 36.45], [2.93, 7.26, 36.15], [1.68, 13.83, 35.96], [0.39, 12.44, 35.55], [1.4, 10.84, 35.18], [0.39, 9.22, 34.82], [1.66, 7.79, 34.37], [2.87, 14.45, 34.13], [4.61, 12.98, 33.94], [2.98, 11.38, 33.6], [4.21, 9.52, 33.38], [2.91, 8.1, 32.89], [1.5, 15.02, 32.45], [0.85, 13.33, 32.73], [1.65, 11.97, 31.85], [0.61, 9.99, 31.87], [2.12, 8.55, 31.21], [0.31, 7.4, 30.48]], "largest_force_eV_per_A": 0.062}, "notes_on_the_results": {"warnings": ["The joined cell has next to no gap in r²SCAN, so the offsets depend on how the states there are filled."]}, "run_times": ["structure search with the learned potential PET-MAD and D3 (172 atoms): 632 s on 16 vCPUs (AMD EPYC).", "r²SCAN+rVV10 potentials and edges of a bulk crystal in our DFT code, 2 runs (8 to 12 atoms): 5 to 11 s each on 16 vCPUs (AMD EPYC).", "HSE06 band edges of a bulk crystal in our DFT code, 2 runs (8 to 12 atoms): 9 to 14 s each on 16 vCPUs (AMD EPYC).", "r²SCAN+rVV10 relaxation of a slab in our DFT code, 5 runs (60 to 172 atoms): 104 to 3,186 s each on 16 vCPUs (AMD EPYC, Intel Xeon).", "r²SCAN+rVV10 single point of a slab in our DFT code, 5 runs (60 to 172 atoms): 48 to 411 s each on 16 vCPUs (AMD EPYC, Intel Xeon)."]}